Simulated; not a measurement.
{"series": "The clean faces of MoSi2 in I4/mmm (139)", "what_changes": "the face and its ending", "about": "These values are gathered from the members' own records, and the series may have further members that aren't given here. A pair of members is compared in the methods that have both. The methods disagree on it if two put it in opposite orders, each by more than any stated margin, and it's otherwise too close to tell if one is within that margin. Signs are counted likewise. A percentage is null where the mean size is within the margin. Agreement between methods doesn't show that they're right.", "quantities": [{"quantity": "the surface energy, in J/m²", "methods_and_checks": ["Plane-wave PAW DFT, with no Hubbard U or spin–orbit coupling. rev-vdW-DF2 made the structures, and the other functionals are single points on those. Each energy had a search for lower electronic states, and is extrapolated to no smearing. optB88-vdW is close kin to rev-vdW-DF2, so their agreement shows little, and RPBE has no dispersion, which leaves layered and molecular crystals strained or unbound. Each slab is at least 12 Å thick, with the same ending on both sides and its middle held, and was shaken and relaxed in the face's smallest cell, so no larger reconstruction was searched. optB88-vdW and RPBE have spin on a slab only where rev-vdW-DF2 found a moment. Only up to nine faces with the smallest cells were tried, and none whose two sides can't be alike. Surface energies are at the middle of the range of chemical potentials, whose limits are where the film lies beside its neighbours among the solids that were calculated, by each functional's static energies. The indices are those of a cell with sides of 3.215, 3.215 and 7.867 Å. These surface energies and work functions haven't been checked against measurements."], "members": [{"member": "(112), ending 3, whose outer planes as cut, with their depths in Å, are Si 0.0; Si 0.7; Mo 1.3; Si 2.0", "rev-vdW-DF2": 2.24, "r²SCAN+rVV10": 2.47, "optB88-vdW": 2.09, "RPBE": 1.89}, {"member": "(101), ending 1, whose outer planes as cut, with their depths in Å, are Si 0.0; Mo 1.0; Si 2.0; Si 3.0", "rev-vdW-DF2": 2.39, "r²SCAN+rVV10": 2.6, "optB88-vdW": 2.19, "RPBE": 2.04}, {"member": "(110), whose outer planes as cut, with their depths in Å, are MoSi2 0.0; MoSi2 2.3; MoSi2 4.5; MoSi2 6.8", "rev-vdW-DF2": 2.42, "r²SCAN+rVV10": 2.57, "optB88-vdW": 2.25, "RPBE": 2.01}, {"member": "(103), whose outer planes as cut, with their depths in Å, are MoSi2 0.0; MoSi 2.0; Si 2.1; MoSi2 4.1", "rev-vdW-DF2": 2.47, "r²SCAN+rVV10": 2.69, "optB88-vdW": 2.28, "RPBE": 2.09}, {"member": "(001), ending 1, whose outer planes as cut, with their depths in Å, are Si 0.0; Mo 1.3; Si 2.6; Si 3.9", "rev-vdW-DF2": 2.48, "r²SCAN+rVV10": 2.72, "optB88-vdW": 2.27, "RPBE": 2.18}, {"member": "(102), ending 1, whose outer planes as cut, with their depths in Å, are Si 0.0; Mo 0.4; Si 0.9; Si 1.2", "rev-vdW-DF2": 2.5, "r²SCAN+rVV10": 2.71, "optB88-vdW": 2.29, "RPBE": 2.12}, {"member": "(211), ending 1, whose outer planes as cut, with their depths in Å, are Si 0.0; Mo 0.5; Si 0.9; Si 1.4", "rev-vdW-DF2": 2.51, "r²SCAN+rVV10": 2.68, "optB88-vdW": 2.31, "RPBE": 2.11}, {"member": "(213), whose outer planes as cut, with their depths in Å, are MoSi2 0.0; MoSi2 1.3; MoSi2 2.5; MoSi2 3.8", "rev-vdW-DF2": 2.61, "r²SCAN+rVV10": 2.82, "optB88-vdW": 2.4, "RPBE": 2.2}, {"member": "(112), ending 1, whose outer planes as cut, with their depths in Å, are Si 0.0; Mo 0.6; Si 1.3; Si 2.0", "rev-vdW-DF2": 2.62, "r²SCAN+rVV10": 2.82, "optB88-vdW": 2.38, "RPBE": 2.24}, {"member": "(211), ending 3, whose outer planes as cut, with their depths in Å, are Si 0.0; Si 0.5; Mo 0.9; Si 1.4", "rev-vdW-DF2": 2.64, "r²SCAN+rVV10": 2.88, "optB88-vdW": 2.46, "RPBE": 2.26}, {"member": "(102), ending 3, whose outer planes as cut, with their depths in Å, are Si 0.0; Si 0.4; Mo 0.8; Si 1.2", "rev-vdW-DF2": 2.65, "r²SCAN+rVV10": 2.95, "optB88-vdW": 2.47, "RPBE": 2.29}, {"member": "(101), ending 3, whose outer planes as cut, with their depths in Å, are Si 0.0; Si 1.0; Mo 2.0; Si 3.0", "rev-vdW-DF2": 2.82, "r²SCAN+rVV10": 3.23, "optB88-vdW": 2.65, "RPBE": 2.53}, {"member": "(100), whose outer planes as cut, with their depths in Å, are MoSi2 0.0; MoSi2 1.6; MoSi2 3.2; MoSi2 4.8", "rev-vdW-DF2": 2.84, "r²SCAN+rVV10": 3.1, "optB88-vdW": 2.65, "RPBE": 2.47}, {"member": "(001), ending 3, whose outer planes as cut, with their depths in Å, are Si 0.0; Si 1.3; Mo 2.6; Si 3.9", "rev-vdW-DF2": 3.03, "r²SCAN+rVV10": 3.48, "optB88-vdW": 2.92, "RPBE": 2.74}, {"member": "(102), ending 2, whose outer planes as cut, with their depths in Å, are Mo 0.0; Si 0.4; Si 0.8; Mo 1.2", "rev-vdW-DF2": 3.11, "r²SCAN+rVV10": 3.35, "optB88-vdW": 2.86, "RPBE": 2.67}, {"member": "(211), ending 2, whose outer planes as cut, with their depths in Å, are Mo 0.0; Si 0.5; Si 0.9; Mo 1.4", "rev-vdW-DF2": 3.14, "r²SCAN+rVV10": 3.35, "optB88-vdW": 2.89, "RPBE": 2.68}, {"member": "(112), ending 2, whose outer planes as cut, with their depths in Å, are Mo 0.0; Si 0.6; Si 1.3; Mo 2.0", "rev-vdW-DF2": 3.26, "r²SCAN+rVV10": 3.49, "optB88-vdW": 2.99, "RPBE": 2.8}, {"member": "(101), ending 2, whose outer planes as cut, with their depths in Å, are Mo 0.0; Si 1.0; Si 2.0; Mo 3.0", "rev-vdW-DF2": 3.87, "r²SCAN+rVV10": 4.13, "optB88-vdW": 3.57, "RPBE": 3.38}, {"member": "(001), ending 2, whose outer planes as cut, with their depths in Å, are Mo 0.0; Si 1.3; Si 2.6; Mo 3.9", "rev-vdW-DF2": 4.3, "r²SCAN+rVV10": 4.62, "optB88-vdW": 3.96, "RPBE": 3.8}], "agreement": {"margin": 0.03, "all methods": {"on_each_member's_sign": {"agree": 19, "disagree": 0}, "on_each_pair's_order": {"agree": 151, "disagree": 3, "too_close_to_tell": 17}}, "r²SCAN+rVV10 against rev-vdW-DF2": {"on_each_member's_sign": {"agree": 19, "disagree": 0}, "on_each_pair's_order": {"agree": 154, "disagree": 2, "too_close_to_tell": 15}, "mean_difference": 0.251, "mean_absolute_difference_as_percent_of_the_mean_size": 8.8, "mean_absolute_difference_in_changes_between_members_as_percent_of_their_mean_size": 14.0}, "optB88-vdW against rev-vdW-DF2": {"on_each_member's_sign": {"agree": 19, "disagree": 0}, "on_each_pair's_order": {"agree": 153, "disagree": 1, "too_close_to_tell": 17}, "mean_difference": -0.212, "mean_absolute_difference_as_percent_of_the_mean_size": 7.5, "mean_absolute_difference_in_changes_between_members_as_percent_of_their_mean_size": 11.0}, "RPBE against rev-vdW-DF2": {"on_each_member's_sign": {"agree": 19, "disagree": 0}, "on_each_pair's_order": {"agree": 154, "disagree": 2, "too_close_to_tell": 15}, "mean_difference": -0.389, "mean_absolute_difference_as_percent_of_the_mean_size": 13.7, "mean_absolute_difference_in_changes_between_members_as_percent_of_their_mean_size": 12.9}}}]}